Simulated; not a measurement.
{"reaction": "MoO2Br2 + cyclo[NHSiH2NHSiH2] → MoO2(cyclo[NSiH2NHSiH2])Br + HBr", "site": "cyclo[NHSiH2NHSiH2] stands for a silazane ring of two Si. The surface is silicon nitride.", "what": "Exchange. It breaks Mo–Br and H–N, and makes Mo–N and H–Br.", "about": "In area-selective deposition, unwanted growth often starts at a few sites or flaws of the surface that should stay bare. This is one first reaction at such a site, of a precursor, a fragment of one, an inhibitor, a co-reactant or a by-product. The second reactant is a small molecule that stands for one site of a surface, and its other groups only cap the bonds that would go on into the solid. It's free in the gas, so it lacks the solid's stiffness, crowding and neighbouring sites, and a cap that bends round and binds can set a value or a trend. Each molecule is taken as a monomer, though some dimerise, as many of Al's do. The entropies and rates are those of two free molecules, so they don't give a chance of sticking to a surface. The reaction was listed by rule, so the same pair may react faster in another way, and its molecules may never have been made. A complex may be held by a cap, and needn't be the lowest. Formulas show which atoms were joined at the start, and no multiple bonds.", "method": {"program": "PySCF 2.15.1, in Gaussian basis sets with density fitting. Elements beyond Kr have scalar-relativistic core potentials, and lighter ones no relativity.", "search": "The learned potential OrbMol-v2 searched each molecule's shapes, conformers and spins. It sought the path from random guesses with the bonds half made, and by drawing the free molecules together, and followed each saddle down on both sides. Isomers of one complex are taken to interconvert freely.", "structures": "The lowest few forms of each molecule and the lowest path's saddles were relaxed in ωB97X-D3(BJ), in def2-TZVP with def2-SVP on C and H. So were that path's intermediates, and the reactants' complex and the deepest one where the potential binds them by over 34 kJ/mol, in one whole spin. That functional also gave the harmonic vibrations (by finite differences), the dipoles, the Mayer bond orders and the Hirshfeld charges, whose free atoms are spherical, spin-restricted Hartree–Fock ones.", "energies": "Single points on those structures in def2-TZVPD, with no counterpoise correction. ωB97M-V is the main method, and each molecule has the spin that is lowest in it. Open shells are unrestricted, and so is a singlet saddle, pair's complex or molecule with a partly filled d shell, where ωB97X-D3(BJ) finds that lower. Those states were tested for stability only in that functional, from which the others start. The d⁰ molecules of Cr, Ru and Os were tested too, unless a doubt says otherwise, but are taken as open shells only where all four functionals prefer that by 8 kJ/mol or more, since exact exchange favours it. Other singlet molecules are restricted and untested. r²SCAN has no exact exchange, and usually puts barriers too low. Spin–orbit coupling is left out, but for the levels of free O, OH and halogen atoms, which are from separate first-order PBE0 runs in our DFT code.", "CCSD(T)": "On restricted Hartree–Fock orbitals with a frozen core, in def2-TZVPP, plus MP2's change on going to def2-QZVPP. It isn't extrapolated to a complete basis. Transition metals' outer s and p shells, and the d shells of Ga to Br and In to I, are correlated in these valence bases with no counterpoise correction, which overbinds their saddles and complexes (by up to 26 kJ/mol, or 39%, in a few tests in MP2).", "thermal_terms": "Ideal gases at 1 bar, of rigid rotors with unscaled harmonic vibrations, each in one conformer. The entropy of modes under about 100 cm⁻¹ is damped by Grimme's formula. All the methods share these terms.", "rates": "Transition-state theory from the free reactants over each saddle, with Eckart's tunnelling. That is in series with their meeting, as hard spheres 5 Å across, and with the products' parting, by detailed balance with such a meeting (or for a single product, with its falling apart at kT/h). They're forward rates, in the limit of high pressure, with any complex in a steady state. An error of 10 kJ/mol changes one eightfold at 300 °C. The shared entropies' error can be tenfold too, and isn't in the spread."}, "known_errors": ["Against measurements on small molecules, ωB97M-V missed three of our five marks. Its reaction enthalpies are off by 7 kJ/mol on average (8%) in 27 cases with no transition metal, which passed, and by 20 (24%) in 14 with one, which missed. Its 16 rates of abstraction are off threefold on average, which passed. Its 12 other rates are off twentyfold, and their changes between like cases by 106%, which missed. The worst are its only two of transition metals: Ti(NMe2)4 with NH3 is ten million times too slow, for no known reason, and Fe(CO)4 with H2, which changes spin, 20,000 times too fast. Its 20 activation energies are off by 7 kJ/mol (42%), which missed. In that order CCSD(T), which lacks that Ti case, is off by 6%, 16%, elevenfold, eightfold and 21%. Four more cases have no calculated rate. Nearly all the rates are of silanes and germanes, and none is of Mo, W, Ru, Rh or Ir, nor of an exchange between centres, a silylation, an addition to an oxo or a transfer of O.", "In 47 random cases with a rate, most of them small, a separate search from other random starts gave one over ten times higher in 1 (2%), by 300,000 times, and over ten times lower in 2.", "DFT refines only the potential's lowest saddle for a stage, unless that fails. ", "No site's model was checked against a measurement on a surface. So a small difference between two sites may be chance."], "molecules": {"MoO2Br2": {"spin": "singlet", "reacting_bonds": ["Mo–Br 2.38 Å, order 1.03"], "charges_e": ["Mo +0.83"], "dipole_D": 1.25, "symmetry_number": 2}, "cyclo[NHSiH2NHSiH2]": {"spin": "singlet", "reacting_bonds": ["H–N 1.00 Å, order 0.96"], "dipole_D": 0.0, "symmetry_number": 4}, "MoO2(cyclo[NSiH2NHSiH2])Br": {"spin": "singlet", "reacting_bonds": ["Mo–N 1.89 Å, order 1.00"], "charges_e": ["Mo +0.89"], "dipole_D": 5.17, "symmetry_number": 1}, "HBr": {"spin": "singlet", "reacting_bonds": ["H–Br 1.42 Å, order 0.99"], "dipole_D": 0.95, "symmetry_number": 1}}, "reaction_enthalpy_at_298_K_kJ_mol": {"ωB97M-V": 14.9, "PW6B95-D3(BJ)": 18.3, "PBE0-D3(BJ)": 16.3, "r²SCAN-D4": 19.7, "CCSD(T)": 16.0, "range": "4.8 kJ/mol, 28% of their mean size", "signs": "agree"}, "of_which_zero_point_kJ_mol": -10.4, "reaction_entropy_at_298_K_J_mol_K": -19.0, "ωB97M-V_reaction_free_energy_at_1_bar_kJ_mol": {"100 °C": 22.6, "200 °C": 25.4, "300 °C": 28.1, "400 °C": 30.9}, "paths": [{"whole_spin": "singlet", "tries": 128, "path": "The lowest found. A lower one may exist.", "stages": [{"imaginary_mode_cm-1": "724i", "enthalpy_over_the_free_reactants_at_298_K_kJ_mol": {"ωB97M-V": 50.9, "PW6B95-D3(BJ)": 51.6, "PBE0-D3(BJ)": 37.3, "r²SCAN-D4": 40.3, "range": "14.3 kJ/mol, 32% of their mean size", "signs": "agree"}, "of_which_zero_point_kJ_mol": -11.0, "entropy_at_298_K_J_mol_K": -165.5, "parting": ["Mo–Br 3.21 Å, order 0.30", "H–N 1.39 Å, order 0.25"], "forming": ["Mo–N 1.99 Å, order 0.77", "H–Br 1.60 Å, order 0.67"], "charge_on_the_first_reactants_atoms_e": -0.12, "structure_Å": "Mo 0.00 0.00 0.00; Br -1.08 0.02 2.14; Br -1.99 2.47 -0.50; O 0.79 -1.46 -0.02; O 1.19 1.14 -0.19; N -1.11 -0.09 -1.65; H -1.71 1.12 -1.33; Si -2.14 -1.49 -2.08; H -1.84 -2.67 -1.25; H -3.58 -1.16 -1.99; N -1.43 -1.43 -3.65; H -1.59 -1.96 -4.49; Si -0.40 -0.10 -3.28; H 1.06 -0.39 -3.26; H -0.65 1.16 -4.00"}], "lowest_complexes_found": [{"what": "the reactants' complex", "enthalpy_over_the_free_reactants_at_298_K_kJ_mol": {"ωB97M-V": -56.0, "PW6B95-D3(BJ)": -53.9, "PBE0-D3(BJ)": -55.6, "r²SCAN-D4": -48.2, "range": "7.8 kJ/mol, 15% of their mean size", "signs": "agree"}, "entropy_at_298_K_J_mol_K": -175.9, "parting": ["Mo–Br 2.52 Å, order 0.89", "H–N 1.01 Å, order 0.91"], "forming": ["Mo–N 2.23 Å, order 0.46", "H–Br 2.83 Å, order 0.00"], "charge_on_the_first_reactants_atoms_e": -0.2}]}], "rates": {"°C": [100, 200, 300, 400], "log10_rate_constant_cm3_per_molecule_and_s": {"ωB97M-V": [-22.2, -20.7, -19.7, -19.0], "PW6B95-D3(BJ)": [-22.3, -20.8, -19.8, -19.0], "PBE0-D3(BJ)": [-20.3, -19.2, -18.5, -17.9], "r²SCAN-D4": [-20.7, -19.5, -18.7, -18.1], "range": [2.0, 1.6, 1.3, 1.1]}, "ωB97M-V_log10_chance_per_collision": [-12.6, -11.2, -10.2, -9.5], "ωB97M-V_limited_at_300_°C_by": "a saddle", "ωB97M-V_tunnelling_factor_at_the_highest_saddle": [1.4, 1.2, 1.2, 1.1]}, "doubts": ["Some of these results are doubtful; see the notes after them."], "notes_on_the_results": {"doubts": ["cyclo[NHSiH2NHSiH2] has an imaginary mode, of 164i cm⁻¹, which is counted as real. A lower structure may lie near."]}, "run_times": ["search over shapes, conformers and spins, with the learned potential OrbMol-v2, 4 runs (2 to 13 atoms): 14 to 57 s each on 4 vCPUs (AMD EPYC).", "ωB97X-D3(BJ) relaxations and vibrations, and single points in four functionals, in PySCF, 2 runs (5 to 10 atoms): 187 to 280 s each on 8 vCPUs (AMD EPYC).", "ωB97X-D3(BJ) relaxations and vibrations, and single points in four functionals, in PySCF (13 atoms): 746 s on 16 vCPUs (AMD EPYC).", "ωB97X-D3(BJ) relaxations and vibrations, and single points in four functionals, in PySCF (2 atoms): 10 s on 4 vCPUs (AMD EPYC).", "search for a reaction's path, with the learned potential OrbMol-v2, 2 runs (15 atoms): 434 to 716 s each on 16 vCPUs (AMD EPYC).", "ωB97X-D3(BJ) saddle search and vibrations, and single points in four functionals, in PySCF (15 atoms): 1,879 s on 16 vCPUs (Intel Xeon).", "ωB97X-D3(BJ) relaxation of a complex, its vibrations, and single points in four functionals, in PySCF (15 atoms): 1,884 s on 16 vCPUs (AMD EPYC).", "CCSD(T) in a triple-zeta basis, and MP2 in that and a quadruple-zeta one, in PySCF, 2 runs (5 to 10 atoms): 264 to 796 s each on 8 vCPUs (AMD EPYC).", "CCSD(T) in a triple-zeta basis, and MP2 in that and a quadruple-zeta one, in PySCF (13 atoms): 2,723 s on 32 vCPUs (AMD EPYC).", "CCSD(T) in a triple-zeta basis, and MP2 in that and a quadruple-zeta one, in PySCF (2 atoms): 6 s on 4 vCPUs (AMD EPYC)."]}